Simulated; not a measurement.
{"reaction": "Ru(cyclo[CHCHCHCHN])(EtCp) + Si(OH)(OSiH3)3 → Ru(cyclo[CHCHCHCHN])(OH) + Si(OSiH3)3(cyclo[C(CH2CH3)CHCHCHCH])", "site": "Si(OH)(OSiH3)3 stands for a lone silanol. The surface is silica.", "what": "Exchange. It breaks Ru–C and Si–O, and makes Ru–O and Si–C.", "abbreviations": {"EtCp": "ethylcyclopentadienyl, C7H9"}, "about": "In area-selective deposition, unwanted growth often starts at a few sites or flaws of the surface that should stay bare. This is one first reaction at such a site, of a precursor, a fragment of one, an inhibitor, a co-reactant or a by-product. The second reactant is a small molecule that stands for one site of a surface, and its other groups only cap the bonds that would go on into the solid. It's free in the gas, so it lacks the solid's stiffness, crowding and neighbouring sites, and a cap that bends round and binds can set a value or a trend. Each molecule is taken as a monomer, though some dimerise, as many of Al's do. The entropies and rates are those of two free molecules, so they don't give a chance of sticking to a surface. The reaction was listed by rule, so the same pair may react faster in another way, and its molecules may never have been made. A complex may be held by a cap, and needn't be the lowest. Formulas show which atoms were joined at the start, and no multiple bonds.", "method": {"program": "PySCF 2.15.1, in Gaussian basis sets with density fitting. Elements beyond Kr have scalar-relativistic core potentials, and lighter ones no relativity.", "search": "The learned potential OrbMol-v2 searched each molecule's shapes, conformers and spins. It sought the path from random guesses with the bonds half made, and by drawing the free molecules together, and followed each saddle down on both sides. Isomers of one complex are taken to interconvert freely.", "structures": "The lowest few forms of each molecule and the lowest path's saddles were relaxed in ωB97X-D3(BJ), in def2-TZVP with def2-SVP on C and H. So were that path's intermediates, and the reactants' complex and the deepest one where the potential binds them by over 34 kJ/mol, in one whole spin. That functional also gave the harmonic vibrations (by finite differences), the dipoles, the Mayer bond orders and the Hirshfeld charges, whose free atoms are spherical, spin-restricted Hartree–Fock ones.", "energies": "Single points on those structures in def2-TZVPD, with no counterpoise correction. ωB97M-V is the main method, and each molecule has the spin that is lowest in it. Open shells are unrestricted, and so is a singlet saddle, pair's complex or molecule with a partly filled d shell, where ωB97X-D3(BJ) finds that lower. Those states were tested for stability only in that functional, from which the others start. The d⁰ molecules of Cr, Ru and Os were tested too, unless a doubt says otherwise, but are taken as open shells only where all four functionals prefer that by 8 kJ/mol or more, since exact exchange favours it. Other singlet molecules are restricted and untested. r²SCAN has no exact exchange, and usually puts barriers too low. Spin–orbit coupling is left out, but for the levels of free O, OH and halogen atoms, which are from separate first-order PBE0 runs in our DFT code.", "thermal_terms": "Ideal gases at 1 bar, of rigid rotors with unscaled harmonic vibrations, each in one conformer. The entropy of modes under about 100 cm⁻¹ is damped by Grimme's formula. All the methods share these terms."}, "known_errors": ["Against measurements on small molecules, ωB97M-V missed three of our five marks. Its reaction enthalpies are off by 7 kJ/mol on average (8%) in 27 cases with no transition metal, which passed, and by 20 (24%) in 14 with one, which missed. Its 16 rates of abstraction are off threefold on average, which passed. Its 12 other rates are off twentyfold, and their changes between like cases by 106%, which missed. The worst are its only two of transition metals: Ti(NMe2)4 with NH3 is ten million times too slow, for no known reason, and Fe(CO)4 with H2, which changes spin, 20,000 times too fast. Its 20 activation energies are off by 7 kJ/mol (42%), which missed. In that order CCSD(T), which lacks that Ti case, is off by 6%, 16%, elevenfold, eightfold and 21%. Four more cases have no calculated rate. Nearly all the rates are of silanes and germanes, and none is of Mo, W, Ru, Rh or Ir, nor of an exchange between centres, a silylation, an addition to an oxo or a transfer of O.", "In 47 random cases with a rate, most of them small, a separate search from other random starts gave one over ten times higher in 1 (2%), by 300,000 times, and over ten times lower in 2.", "DFT refines only the potential's lowest saddle for a stage, unless that fails. ", "No site's model was checked against a measurement on a surface. So a small difference between two sites may be chance."], "molecules": {"Ru(cyclo[CHCHCHCHN])(EtCp)": {"spin": "singlet", "reacting_bonds": ["Ru–C 2.16 Å, order 0.53; summed over that group's 5 donor atoms, 2.51"], "charges_e": ["Ru +0.31"], "dipole_D": 1.69, "symmetry_number": 1}, "Si(OH)(OSiH3)3": {"spin": "singlet", "reacting_bonds": ["Si–O 1.63 Å, order 1.34"], "charges_e": ["Si +0.61"], "dipole_D": 0.85, "symmetry_number": 1}, "Ru(cyclo[CHCHCHCHN])(OH)": {"spin": "singlet", "reacting_bonds": ["Ru–O 1.86 Å, order 0.91"], "charges_e": ["Ru +0.39"], "dipole_D": 2.73, "symmetry_number": 1}, "Si(OSiH3)3(cyclo[C(CH2CH3)CHCHCHCH])": {"spin": "singlet", "reacting_bonds": ["Si–C 1.88 Å, order 0.92"], "charges_e": ["Si +0.55"], "dipole_D": 0.65, "symmetry_number": 1}}, "reaction_enthalpy_at_298_K_kJ_mol": {"ωB97M-V": 365.9, "PW6B95-D3(BJ)": 369.8, "PBE0-D3(BJ)": 360.6, "r²SCAN-D4": 354.1, "range": "15.7 kJ/mol, 4% of their mean size", "signs": "agree"}, "of_which_zero_point_kJ_mol": -3.7, "reaction_entropy_at_298_K_J_mol_K": -5.1, "ωB97M-V_reaction_free_energy_at_1_bar_kJ_mol": {"100 °C": 367.7, "200 °C": 368.1, "300 °C": 368.3, "400 °C": 368.6}, "paths": [{"whole_spin": "singlet", "tries": 124, "path": "The lowest found, which DFT didn't confirm whole, so it has no rate. A lower one may exist.", "stages": [{"saddle_between": "the reactants' complex and an intermediate with both the old and the new bonds, by descents on the potential, whose saddle is like this one", "imaginary_mode_cm-1": "216i", "enthalpy_over_the_free_reactants_at_298_K_kJ_mol": {"ωB97M-V": 252.7, "PW6B95-D3(BJ)": 250.0, "PBE0-D3(BJ)": 247.4, "r²SCAN-D4": 234.7, "range": "18.0 kJ/mol, 7% of their mean size", "signs": "agree"}, "of_which_zero_point_kJ_mol": 3.9, "entropy_at_298_K_J_mol_K": -246.2, "parting": ["Ru–C 2.11 Å, order 0.52; summed over that group's 5 donor atoms, 1.57", "Si–O 1.69 Å, order 0.99"], "forming": ["Ru–O 2.14 Å, order 0.26", "Si–C 2.29 Å, order 0.49"], "charge_on_the_first_reactants_atoms_e": 0.18, "structure_Å": "Ru 0.00 0.00 0.00; C -0.27 4.37 2.83; H -0.36 4.92 1.89; H 0.78 4.05 2.93; H -0.48 5.07 3.66; C -1.22 3.17 2.88; H -1.13 2.65 3.84; H -2.26 3.54 2.82; C -0.98 2.19 1.72; C 0.39 1.63 1.56; H 1.03 1.39 2.42; C 0.87 1.91 0.26; H 1.91 1.92 -0.08; C -0.29 2.30 -0.52; H -0.30 2.55 -1.58; C -1.34 2.56 0.39; H -2.30 3.00 0.11; C 1.58 -0.69 -1.28; H 2.27 -0.06 -1.83; C 1.74 -1.21 0.04; H 2.57 -1.05 0.72; C 0.57 -1.99 0.30; H 0.33 -2.60 1.18; N -0.28 -1.98 -0.81; C 0.32 -1.20 -1.75; H -0.15 -1.03 -2.71; O -1.99 -0.08 0.77; H -2.37 -0.96 0.61; Si -2.36 0.47 2.32; O -1.30 0.28 3.57; Si -1.01 -1.10 4.41; H -0.68 -2.23 3.50; H -2.15 -1.49 5.28; H 0.17 -0.83 5.27; O -3.26 -0.96 2.63; Si -4.69 -1.12 3.41; H -5.81 -0.59 2.57; H -4.71 -0.40 4.71; H -4.93 -2.57 3.65; O -3.59 1.54 2.53; Si -4.82 2.21 1.69; H -5.11 1.41 0.46; H -6.03 2.27 2.54; H -4.46 3.59 1.27"}, {"no_saddle_in_DFT": "The potential has one between an intermediate with both the old and the new bonds and the products' complex. DFT converged one from it, but its descents didn't reach those minima.", "electronic_energy_of_the_potentials_saddle_over_the_free_reactants_kJ_mol": {"ωB97M-V": 305.2, "PW6B95-D3(BJ)": 314.5, "PBE0-D3(BJ)": 313.0, "r²SCAN-D4": 298.8, "range": "15.7 kJ/mol, 5% of their mean size", "signs": "agree"}}], "lowest_complexes_found": [{"what": "the reactants' complex", "enthalpy_over_the_free_reactants_at_298_K_kJ_mol": {"ωB97M-V": -57.0, "PW6B95-D3(BJ)": -55.8, "PBE0-D3(BJ)": -61.8, "r²SCAN-D4": -58.3, "range": "6.0 kJ/mol, 10% of their mean size", "signs": "agree"}, "entropy_at_298_K_J_mol_K": -206.8, "parting": ["Ru–C 2.15 Å, order 0.54; summed over that group's 5 donor atoms, 2.55", "Si–O 1.60 Å, order 1.40"], "forming": ["Ru–O 3.97 Å, order 0.00", "Si–C 4.99 Å, order 0.00"], "charge_on_the_first_reactants_atoms_e": 0.16}, {"what": "an intermediate with both the old and the new bonds", "enthalpy_over_the_free_reactants_at_298_K_kJ_mol": {"ωB97M-V": 213.1, "PW6B95-D3(BJ)": 213.3, "PBE0-D3(BJ)": 208.3, "r²SCAN-D4": 197.3, "range": "16.0 kJ/mol, 8% of their mean size", "signs": "agree"}, "entropy_at_298_K_J_mol_K": -266.0, "parting": ["Ru–C 2.13 Å, order 0.55; summed over that group's 5 donor atoms, 2.44", "Si–O 1.92 Å, order 0.69"], "forming": ["Ru–O 2.07 Å, order 0.47", "Si–C 1.91 Å, order 0.87"], "charge_on_the_first_reactants_atoms_e": 0.38}]}], "run_times": ["search over shapes, conformers and spins, with the learned potential OrbMol-v2, 2 runs (26 to 32 atoms): 200 to 277 s each on 16 vCPUs (AMD EPYC, Intel Xeon).", "ωB97X-D3(BJ) relaxations and vibrations, and single points in four functionals, in PySCF, 2 runs (12 to 26 atoms): 2,282 to 8,035 s each on 8 vCPUs (AMD EPYC).", "search over shapes, conformers and spins, with the learned potential OrbMol-v2, 2 runs (12 to 18 atoms): 68 to 70 s each on 4 vCPUs (AMD EPYC).", "ωB97X-D3(BJ) relaxations and vibrations, and single points in four functionals, in PySCF, 2 runs (18 to 32 atoms): 841 to 6,096 s each on 16 vCPUs (AMD EPYC, Intel Xeon).", "search for a reaction's path, with the learned potential OrbMol-v2 (44 atoms): 2,451 s on 16 vCPUs (Intel Xeon).", "ωB97X-D3(BJ) saddle search and vibrations, and single points in four functionals, in PySCF (44 atoms): 27,471 s on 32 vCPUs (Intel Xeon).", "a saddle search in PySCF, with no result as it passed its time limit: 60,004 s on 32 vCPUs (Intel Xeon).", "ωB97X-D3(BJ) saddle search and vibrations, and single points in four functionals, in PySCF (44 atoms): 45,906 s on 60 vCPUs (AMD EPYC).", "ωB97X-D3(BJ) relaxation of a complex, its vibrations, and single points in four functionals, in PySCF, 2 runs (44 atoms): 28,058 to 29,277 s each on 32 vCPUs (AMD EPYC, Intel Xeon)."]}